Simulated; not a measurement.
{"formula": "Gd2(SO4)3", "space_group": "R-3c", "property": "magnetic ground state among collinear orders", "method": {"name": "r²SCAN", "program": "dft", "known_error": "On compounds whose moments are Gd's in our tests, it told rightly whether a magnet has a net moment or is an antiferromagnet in 74 of 88, and gave a net moment to 14 of the 68 antiferromagnets. Its competing phases and elements may have used any of our builds. Put on one zero, their energies agreed within 0.13 meV per atom in nine of ten, but about one magnetic run in fifty ended in another state."}, "notes": ["The moments are spins alone, and a site's is that within a sphere whose radius is about 0.4 of its atom's shortest bond.", "The gap in r²SCAN is typically 20 to 30% too narrow, by our tests."], "caution": "Some of these results are doubtful; see the notes after them.", "structure": {"cell": {"a": 9.343, "c": 23.934}, "sites": [["Gd", "12c", 0, 0, 0.1425], ["S", "18e", 0.2835, 0, 0.25], ["O", "36f", 0.0257, 0.2062, 0.2003], ["O", "36f", 0.032, 0.2187, 0.9086]], "relaxed_in": "r²SCAN", "starting_structure": "a guess, made by putting other elements into another crystal's structure, and relaxing or resizing it with learned potentials"}, "values": {"magnetic_order": "ferromagnetic", "kind_of_order_is_decided_in_this_method": false, "net_moment_μB_per_formula_unit": 14.0, "magnetisation_T": 0.54, "site_moments_μB": {"Gd": 6.86}, "list_of_orders": [{"order": "spins opposed in all of the Gd–Gd pairs at 5.14 Å and none at 5.52 Å", "energy_meV_per_magnetic_atom": -0.1}, {"order": "spins opposed in all of the Gd–Gd pairs at 5.14 Å and half at 5.52 Å", "energy_meV_per_magnetic_atom": -0.1}, {"order": "spins opposed in all of the Gd–Gd pairs at 5.14 Å and 1/3 at 5.52 Å", "energy_meV_per_magnetic_atom": -0.1}, {"order": "spins opposed in all of the Gd–Gd pairs at 5.14 Å and 2/3 at 5.52 Å", "energy_meV_per_magnetic_atom": -0.1}, {"order": "parallel spins", "energy_meV_per_magnetic_atom": 0}]}, "ground_state": {"method": "r²SCAN", "program": "dft", "energy_above_hull_meV_per_atom": 12}, "notes_on_the_results": {"notes": ["By their coarse meshes of k-points, the list's energies can be several meV off.", "The lowest orders that were compared lie within 1 meV per magnetic atom of each other, so in this method the crystal would order only below about 10 K, if at all, unless other pairs of spins couple more strongly.", "The crystal lies 12 meV per atom above another structure of this formula, one built by analogy with a form of Sm₂S₃O₁₂, in space group C2/c.", "The magnetic order is undecided, since the lowest states are too close to rank with confidence. One of them has opposed spins and no net moment, and the values are for another.", "No state is clearly lower than this one, of those found from 12 collinear starts. The list's distances and energies, per Gd, are from rougher runs with fewer k-points, on the structure relaxed from parallel spins. With the full k-points, and relaxed only where that promised a gain, the best other state lies 0.1 meV per Gd lower. That is so slight that parallel spins are shown by convention. The list leaves out further states, from −0.1 up."]}}